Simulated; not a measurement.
{"formula": "La2MnGe3", "space_group": "Pmm2", "property": "Bader charges", "method": {"name": "r²SCAN, with Bader's analysis of the density", "program": "our DFT code", "known_error": "In our tests on over 100 crystals, our DFT code's and VASP's mean charges of an element differed by 0.01 e in the median, and by about 0.3 e at most, in perchlorates, where our DFT code's match a calculation with all the electrons."}, "notes": ["Sites are numbered by element in the order of the structure's list, and are given only where an element's atoms differ by 0.05 e or more.", "A Bader charge is not an oxidation state: in a salt it's usually smaller, and in an alloy it also counts how the atoms share the space.", "Our own script averages the atoms' charges, and gives any maximum of the density on a bond between two like atoms of a non-metal or metalloid to those atoms.", "Electrons between the atoms, as in an electride, count as an atom's unless the density has a maximum there.", "The remaining notes are on the crystal's structure and ground state.", "r²SCAN can give a metal moments that are too large, or that the real one lacks, and can choose the wrong order."], "values": {"mean_charges_e": {"La": 1.45, "Mn": 0.07, "Ge": -0.99}, "charges_of_unlike_sites_e": {"Ge1": -1.0, "Ge2": -1.21, "Ge3": -0.77}, "mean_basin_volumes_Å3": {"La": 23.7, "Mn": 19.1, "Ge": 25.3}}, "structure": {"cell": {"a": 4.38, "b": 4.387, "c": 7.408}, "sites": [["La", "1a", 0, 0, 0], ["La", "1b", 0, 0.5, 0.5151], ["Mn", "1c", 0.5, 0, 0.3362], ["Ge", "1c", 0.5, 0, 0.6694], ["Ge", "1d", 0.5, 0.5, 0.1826], ["Ge", "1d", 0.5, 0.5, 0.8435]], "relaxed_in": "r²SCAN", "starting_structure": "a guess, made by putting other elements into a known structure and scaling its cell"}, "ground_state": {"method": "r²SCAN", "program": "our DFT code", "energy_above_hull_meV_per_atom": 68, "magnetic_order": "ferromagnetic"}, "run_times": {"this_property": ["Our DFT code, r²SCAN single point with Bader charges (6 atoms, 648 k-points, spin-polarised): 62 s on 16 vCPUs (Intel Xeon)."]}}